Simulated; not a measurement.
{"material": "P6₃/mmc C(0001) on P3₁21 AlPO₄(0001)", "family": "metals on semiconductors and insulators", "design": {"substrate": "AlPO4", "film": "C P6_3/mmc", "fit": 1}, "method": "One abrupt interface between two stoichiometric slabs in vacuum, at 0 K, with the film strained to the substrate. Indices are on the axes of each space group's standard setting. Each crystal was relaxed beforehand in r²SCAN+rVV10 in VASP. The learned potential PET-MAD ranked its faces and endings, and with D3 chose the arrangement, and but for magnetic metals and some other magnets set the film's thinning and inner displacements and each slab's far face, which DFT holds as they are. r²SCAN+rVV10 in our DFT code (PAW, 480 eV, dipole correction) relaxed up to 6 Å on each side of the interface, and the same atoms of each slab alone, for up to three pairs of endings. The values are those of the pair with the highest work of separation less the cost of its two cuts, which is the potential's less what the bare slabs gain in DFT. Band edges are those of the unstrained bulk crystals in HSE06, plus any spin–orbit shift from r²SCAN in VASP, lined up by the atoms' potentials in each slab's middle, and followed to the interface along any field there.", "check_against_measurements": {"summary": "The barriers were compared with published measurements on 249 pairs, whatever face was measured and with a pair's two barriers related by its measured gap, and were 0.45 eV off for electrons and 0.53 for holes (root mean square), with the largest misses on wide gaps. Their differences between two substrates under one metal beat predicting none, though for electrons only narrowly without the gaps of over 5 eV, but those between two metals on one substrate didn't: they were 0.44 eV off against 0.38, though 70% of those measured at 0.2 eV or more had the right sign. The works were compared with those of 62 pairs, mostly from liquid drops on ceramics or glass and then raised by 28% (the median by which the solid metals' calculated surface energies exceed their liquids' measured surface tensions), and were 0.76 J/m² too high on average, most of all on nitrides, SiC and diamond, and their differences were worse than predicting none (1.04 against 0.54 J/m²). The dipole is unchecked. Where two metals' barriers were calculated to differ by 0.65 eV or more, the measured difference was typically a third of that, so a ranking of metals is the calculation's, and may not hold in real contacts. The 25 electron barriers that were calculated at 0.6 eV or less, with 1.5 eV or more for holes, were 0.5 eV too low on average. About a fifth of the library was added after this comparison: most of its magnets, ordered alloys and semimetals, every crystal of over 24 atoms, and those with Pr, Nd or a noble gas. Eleven electron barriers with those metals, seven of them Cr's, were then 0.77 eV off, or 0.43 without Cr on BN, which was 2.2 eV too low. Three more were stopped unfinished.", "properties": {"electron barrier": {"bar": "missed, with an error in a change of substrate of 0.63 eV, against a bar of 0.40 and 1.31 for predicting no change", "least_change_taken_as_resolved": "0.65 eV"}, "hole barrier": {"bar": "missed, with an error in a change of substrate of 0.80 eV, against a bar of 0.40 and 1.71 for predicting no change", "least_change_taken_as_resolved": "0.8 eV"}}, "failed": {"a barrier's change between two metals on one substrate": "an error of 0.44 eV, against a bar of 0.40 and 0.38 for predicting no change", "work of separation": "an error in a change of 1.04 J/m², against a bar of 0.45 and 0.54 for predicting no change"}}, "known_limit": "Against measurements of liquid metals on crystals with a gap, this method's works of separation did worse than predicting no change. They are those of ideal, clean faces, and can be many times the measured ones, above all on diamond, SiC and nitrides.", "warnings": ["Nothing tests how far the two crystals would react in time, or whether this interface could be grown. Other faces, endings or oxygen contents can give very different values."], "caution": "Some of these results are doubtful; see the notes after them.", "substrate": {"formula": "AlPO4", "space_group": "P3_121", "lattice_lengths_A": [4.892, 4.892, 10.883], "face": "(0001)", "cells_in_the_ending": 2, "outer_planes_before_relaxing": "Al, O₂ at 0.7 Å, O₂ at 1.3 Å, P₂ at 1.8 Å", "on_the_relaxed_bare_face": "each element's outermost atom lies at a depth of 0.0 Å for O, 1.3 Å for P and 1.3 Å for Al", "hse06_gap_eV": 7.84, "r2scan_rvv10_gap_without_spin_orbit_coupling_eV": 6.56, "spin_orbit_coupling_included": false, "bare_ionisation_energy_eV": 10.97, "bare_electron_affinity_eV": 3.13}, "film": {"formula": "C", "space_group": "P6_3/mmc", "lattice_lengths_A": [2.456, 2.456, 6.64], "face": "(0001)", "cells_in_the_ending": 1, "outer_planes_before_relaxing": "C₂, C₂ at 3.3 Å", "note": "The lattice lengths are the unstrained crystal's, and the bare levels the strained film's.", "bare_work_function_eV": 4.24}, "fit": "8 cells of C(0001) on 2 of AlPO₄(0001), with [11-20] along [2-1-10], in 41.4 Å² and 136 atoms; the film is strained by −0.4% and −0.4% in the plane and +0.3% along its normal", "values": {"electron_barrier_eV": 1.19, "hole_barrier_eV": 6.65, "work_of_separation_J_per_m2": 0.23, "shortest_distance_across_A": 3.07, "interface_dipole_eV": -0.08}, "standard_errors": {"electron_barrier_eV": 0.2, "hole_barrier_eV": 0.2, "interface_dipole_eV": 0.2}, "definitions": {"electron_barrier_eV": "The substrate's conduction edge less the Fermi level.", "hole_barrier_eV": "The Fermi level less the substrate's valence edge.", "work_of_separation_J_per_m2": "The energy to part the interface into two relaxed slabs, with the film still strained.", "shortest_distance_across_A": "The shortest distance between an atom of the substrate and one of the film.", "interface_dipole_eV": "How far joining raises the film's levels against the substrate's, from where a common vacuum level puts them.", "standard_errors": "Rough allowances for tied endings, a field in a slab, charge in r²SCAN's bands or a semimetal's gap on the k-mesh. They aren't statistical, and leave out the method's own error."}, "search": ["the learned potential PET-MAD, with D3's dispersion, relaxed 32 placings, and has a work of separation of 0.35 J/m² for this one", "AlPO₄(0001) is made neutral by a partly filled outer plane, and ends, before relaxing and in 2 cells of its face, in Al, O₂ at 0.7 Å, O₂ at 1.3 Å, P₂ at 1.8 Å", "C ends, before relaxing and in one cell of its face, in C₂, C₂ at 3.3 Å"], "other_endings": [], "bonding": "shortest distance across 3.07 Å (C–O, the film's atom first); contacts within 1.17 times their covalent radii and 0.7 Å of both atoms' shortest: none", "structure": {"cell_A": [[-2.446, 4.237, 0.0], [-7.338, -4.237, 0.0], [0.0, 0.0, 48.0]], "symbols": "Al O O O O P P O O O O Al Al O O O O P P O O O O Al Al O O O O P P O O O O Al Al O O O O P P O O O O Al Al O O O O P P O O O O Al Al O O O O P P O O O O Al C C C C C C C C C C C C C C C C C C C C C C C C C C C C C C C C C C C C C C C C C C C C C C C C C C C C C C C C C C C C C C C C", "substrate_atoms": 72, "positions_from_the_learned_potential_A": [[-0.71, 0.9, 8.25], [-1.97, 0.26, 7.17], [-7.25, 0.2, 6.91], [-3.71, -1.41, 8.26], [-8.4, -1.63, 8.29], [-2.92, -0.18, 8.32], [-7.62, -0.27, 8.23], [-3.62, 1.08, 8.87], [-6.31, -3.4, 8.86], [-1.59, -0.31, 9.4], [-6.57, -0.41, 9.36], [-3.65, 2.31, 10.09], [-6.03, -1.94, 10.04], [-2.12, 2.52, 10.89], [-4.55, -1.75, 10.88], [-4.68, 1.8, 11.39], [-7.14, -2.45, 11.32], [-1.18, 1.97, 11.96], [-6.07, 1.97, 11.97], [-1.66, 0.62, 12.49], [-6.55, 0.62, 12.49], [-3.6, -1.27, 13.13], [-8.49, -1.27, 13.13], [-2.63, 0.0, 13.79], [-7.53, -0.0, 13.79], [-3.6, 1.27, 14.46], [-6.05, -2.96, 14.46], [-1.66, -0.62, 15.1], [-6.55, -0.62, 15.1], [-3.57, 2.28, 15.61], [-6.02, -1.95, 15.61], [-2.15, 2.49, 16.12], [-4.6, -1.74, 16.12], [-4.43, 1.76, 16.75], [-6.88, -2.48, 16.75], [-1.13, 1.95, 17.42], [-6.02, 1.95, 17.42], [-1.75, 0.48, 18.09], [-6.64, 0.48, 18.09], [-3.53, -1.12, 18.73], [-8.42, -1.12, 18.73], [-2.64, -0.0, 19.24], [-7.53, 0.0, 19.24], [-3.53, 1.12, 19.75], [-5.98, -3.11, 19.75], [-1.75, -0.48, 20.38], [-6.64, -0.48, 20.38], [-3.57, 2.28, 21.05], [-6.02, -1.95, 21.05], [-1.99, 2.48, 21.72], [-4.43, -1.76, 21.72], [-4.6, 1.74, 22.35], [-7.04, -2.49, 22.35], [-8.46, -2.26, 22.86], [-6.01, 2.0, 22.87], [-1.67, 0.67, 23.43], [-6.53, 0.7, 23.5], [-3.58, -1.18, 23.98], [-8.46, -1.24, 24.0], [-2.63, 0.06, 24.74], [-7.56, 0.01, 24.74], [-3.83, 1.22, 25.43], [-6.16, -3.0, 25.44], [-1.61, -0.58, 26.0], [-6.16, -0.48, 25.96], [-3.32, 2.42, 26.54], [-5.77, -2.02, 26.56], [-1.87, 2.49, 26.69], [-4.21, -2.01, 26.55], [-4.2, 1.78, 27.67], [-6.39, -2.14, 27.88], [-5.36, 1.05, 26.52], [-1.35, -0.76, 41.09], [-2.58, -1.47, 41.09], [-1.38, -0.77, 37.58], [-2.61, -0.07, 37.58], [-2.66, 2.75, 34.11], [-3.88, 2.04, 34.11], [-2.73, 2.73, 30.63], [-1.51, -0.8, 30.63], [-5.02, 1.35, 41.09], [-6.25, 0.65, 41.09], [-5.05, 1.34, 37.58], [-3.83, -2.19, 37.58], [-3.88, 0.63, 34.1], [-5.1, -0.08, 34.11], [-3.95, 0.61, 30.64], [-5.17, 1.31, 30.64], [-2.58, 1.35, 41.09], [-3.8, 0.65, 41.09], [-2.61, 1.34, 37.58], [-3.83, 2.05, 37.58], [-1.44, 0.63, 34.11], [-2.66, -0.08, 34.11], [-1.5, 0.61, 30.63], [-2.73, 1.31, 30.63], [-3.8, -0.76, 41.09], [-5.02, -1.47, 41.09], [-3.83, -0.77, 37.58], [-5.05, -0.07, 37.58], [-2.66, -1.49, 34.11], [-3.88, -2.2, 34.11], [-2.73, -1.51, 30.64], [-3.95, -0.8, 30.64], [-5.02, -2.88, 41.09], [-6.25, -3.59, 41.09], [-5.05, -2.89, 37.58], [-6.28, -2.19, 37.58], [-6.33, 0.63, 34.11], [-7.55, -0.08, 34.1], [-6.4, 0.61, 30.64], [-5.17, -2.92, 30.65], [-8.69, -0.76, 41.09], [-2.58, 2.77, 41.09], [-8.72, -0.77, 37.58], [-0.16, -0.07, 37.58], [-7.55, -1.49, 34.11], [-1.44, 2.04, 34.11], [-7.62, -1.51, 30.64], [-8.84, -0.8, 30.64], [-6.24, -0.76, 41.09], [-7.47, -1.47, 41.09], [-6.28, -0.77, 37.58], [-7.5, -0.07, 37.58], [-5.1, -1.49, 34.11], [-6.33, -2.2, 34.11], [-5.17, -1.51, 30.65], [-6.4, -0.8, 30.65], [-7.47, -2.88, 41.09], [-1.35, 0.65, 41.09], [-7.5, -2.89, 37.58], [-1.38, 2.05, 37.58], [-6.33, -3.61, 34.11], [-0.21, -0.08, 34.11], [-6.4, -3.63, 30.64], [-7.62, -2.92, 30.63]], "relaxed_positions_A": [[-0.71, 0.9, 8.25], [-1.97, 0.26, 7.17], [-7.25, 0.2, 6.91], [-3.71, -1.41, 8.26], [-8.4, -1.63, 8.29], [-2.92, -0.18, 8.32], [-7.62, -0.27, 8.23], [-3.62, 1.08, 8.87], [-6.31, -3.4, 8.86], [-1.59, -0.31, 9.4], [-6.57, -0.41, 9.36], [-3.65, 2.31, 10.09], [-6.03, -1.94, 10.04], [-2.12, 2.52, 10.89], [-4.55, -1.75, 10.88], [-4.68, 1.8, 11.39], [-7.14, -2.45, 11.32], [-1.18, 1.97, 11.96], [-6.07, 1.97, 11.97], [-1.66, 0.62, 12.49], [-6.55, 0.62, 12.49], [-3.6, -1.27, 13.13], [-8.49, -1.27, 13.13], [-2.63, 0.0, 13.79], [-7.53, 0.0, 13.79], [-3.6, 1.27, 14.46], [-6.05, -2.96, 14.46], [-1.66, -0.62, 15.1], [-6.55, -0.62, 15.1], [-3.57, 2.28, 15.61], [-6.02, -1.95, 15.61], [-2.15, 2.49, 16.12], [-4.6, -1.74, 16.12], [-4.43, 1.76, 16.75], [-6.88, -2.48, 16.75], [-1.13, 1.95, 17.42], [-6.02, 1.95, 17.42], [-1.75, 0.48, 18.09], [-6.64, 0.48, 18.09], [-3.53, -1.12, 18.73], [-8.42, -1.12, 18.73], [-2.64, 0.0, 19.24], [-7.53, 0.0, 19.24], [-3.53, 1.12, 19.75], [-5.98, -3.11, 19.75], [-1.75, -0.48, 20.38], [-6.64, -0.48, 20.38], [-3.57, 2.28, 21.05], [-6.02, -1.95, 21.05], [-1.99, 2.48, 21.72], [-4.43, -1.76, 21.72], [-4.6, 1.74, 22.35], [-7.04, -2.49, 22.35], [-8.45, -2.23, 22.88], [-6.01, 2.01, 22.89], [-1.67, 0.72, 23.47], [-6.53, 0.72, 23.52], [-3.57, -1.14, 23.97], [-8.44, -1.16, 23.96], [-2.65, 0.1, 24.76], [-7.54, 0.03, 24.79], [-3.87, 1.23, 25.45], [-6.15, -2.95, 25.42], [-1.61, -0.55, 25.99], [-6.16, -0.45, 26.01], [-3.32, 2.45, 26.53], [-5.79, -2.01, 26.59], [-1.86, 2.52, 26.58], [-4.22, -2.0, 26.59], [-4.17, 1.85, 27.69], [-6.43, -2.17, 27.88], [-5.36, 1.08, 26.62], [-1.49, -0.83, 40.92], [-2.71, -1.54, 40.92], [-1.52, -0.84, 37.41], [-2.74, -0.13, 37.42], [-2.7, 2.73, 34.04], [-3.92, 2.02, 34.04], [-2.67, 2.75, 30.62], [-1.45, -0.78, 30.62], [-5.16, 1.29, 40.92], [-6.38, 0.58, 40.92], [-5.19, 1.28, 37.41], [-3.97, -2.25, 37.42], [-3.92, 0.61, 34.04], [-5.15, -0.1, 34.04], [-3.9, 0.63, 30.63], [-5.12, 1.34, 30.63], [-2.71, 1.29, 40.92], [-3.94, 0.58, 40.92], [-2.74, 1.28, 37.41], [-3.97, 1.99, 37.42], [-1.48, 0.61, 34.04], [-2.7, -0.1, 34.04], [-1.45, 0.63, 30.63], [-2.68, 1.34, 30.62], [-3.94, -0.83, 40.92], [-5.16, -1.54, 40.92], [-3.97, -0.84, 37.41], [-5.19, -0.13, 37.42], [-2.7, -1.51, 34.04], [-3.92, -2.21, 34.04], [-2.68, -1.48, 30.62], [-3.9, -0.78, 30.63], [-5.16, -2.95, 40.92], [-6.38, -3.65, 40.92], [-5.19, -2.96, 37.41], [-6.41, -2.25, 37.42], [-6.37, 0.61, 34.04], [-7.59, -0.1, 34.05], [-6.34, 0.63, 30.63], [-5.12, -2.9, 30.64], [-8.83, -0.83, 40.92], [-2.71, 2.7, 40.92], [-8.86, -0.84, 37.41], [-0.3, -0.13, 37.42], [-7.59, -1.51, 34.05], [-1.48, 2.02, 34.04], [-7.57, -1.49, 30.64], [-8.79, -0.78, 30.63], [-6.38, -0.83, 40.92], [-7.6, -1.54, 40.92], [-6.41, -0.84, 37.41], [-7.64, -0.13, 37.42], [-5.15, -1.51, 34.04], [-6.37, -2.22, 34.05], [-5.12, -1.48, 30.64], [-6.35, -0.78, 30.64], [-7.6, -2.95, 40.92], [-1.49, 0.58, 40.92], [-7.64, -2.96, 37.41], [-1.52, 1.99, 37.42], [-6.37, -3.63, 34.04], [-0.25, -0.1, 34.04], [-6.35, -3.6, 30.64], [-7.57, -2.9, 30.64]], "largest_force_eV_per_A": 0.181}, "notes_on_the_results": {"warnings": ["AlPO₄'s bare levels, and so the dipole, are those of its partly filled plane, and may be far from a real surface's. So may the line-up, where the crystals hardly bond.", "C has few states at its Fermi level, which its faces, strain or doping can therefore move, and it's calculated without spin–orbit coupling. On this k-mesh its slab shows a gap of 0.41 eV, within which that level is unsure, and the standard errors allow half of it.", "The joined cell has rearranged, moving an atom of Al in AlPO₄ by 2.0 Å and an atom of C in C by 1.4 Å, and another search could end elsewhere.", "Alone, the slab of AlPO₄ has rearranged, moving an atom of Al by 2.1 Å, much as in the joined cell. Its bare levels are that slab's, and the work is measured against it.", "Alone, the slab of C has rearranged, moving an atom of C by 1.4 Å, much as in the joined cell. Its bare levels are that slab's, and the work is measured against it."]}, "run_times": ["structure search with the learned potential PET-MAD and D3 (136 atoms): 761 s on 16 vCPUs (AMD EPYC).", "r²SCAN+rVV10 potentials and edges of a bulk crystal in our DFT code (18 atoms): 5 s on 16 vCPUs (AMD EPYC).", "HSE06 band edges of a bulk crystal in our DFT code (18 atoms): 13 s on 16 vCPUs (AMD EPYC).", "r²SCAN+rVV10 relaxation of a slab in our DFT code, 3 runs (64 to 136 atoms): 30 to 367 s each on 16 vCPUs (AMD EPYC, Intel Xeon).", "r²SCAN+rVV10 single point of a slab in our DFT code (136 atoms): 291 s on 60 vCPUs (AMD EPYC).", "r²SCAN+rVV10 single point of a slab in our DFT code, 2 runs (64 to 72 atoms): 114 to 205 s each on 16 vCPUs (AMD EPYC)."]}